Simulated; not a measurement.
{"reaction": "MoOF4 + SiH(CH3)3 → MoH(O)F3 + SiF(CH3)3", "what": "Exchange of ligands in the gas: F on Mo changes places with H on the Si of SiH(CH3)3.", "about": "One reaction of two uncharged molecules in the gas. The first is a precursor for atomic layer or chemical vapour deposition, a fragment of one or the product of its earlier exchanges, and the other a co-reactant, etchant, by-product or radical that it may meet. Such reactions run where doses overlap, and are only analogues of those on a surface. The reaction was listed by rule, so the same pair may react faster in another way, and its molecules may never have been made. Each is taken as a monomer, though some, such as BH3 and many of Al's, dimerise. Formulas show which atoms are joined, and no multiple bonds.", "method": {"program": "PySCF 2.15.1, in Gaussian basis sets with density fitting. Elements beyond Kr have scalar-relativistic core potentials, and lighter ones no relativity.", "search": "The learned potential OrbMol-v2 searched each molecule's shapes, conformers and spins. It sought the path from random guesses with the bonds half made, and by drawing the free molecules together, and followed each saddle down on both sides. Isomers of one complex are taken to interconvert freely.", "structures": "The lowest few forms of each molecule and the lowest path's saddles were relaxed in ωB97X-D3(BJ), in def2-TZVP with def2-SVP on C and H. So were that path's intermediates, and the reactants' complex and the deepest one where the potential binds them by over 34 kJ/mol, in one whole spin. That functional also gave the harmonic vibrations (by finite differences), the dipoles, the Mayer bond orders and the Hirshfeld charges, whose free atoms are spherical, spin-restricted Hartree–Fock ones.", "energies": "Single points on those structures in def2-TZVPD, with no counterpoise correction. ωB97M-V is the main method, and each molecule has the spin that is lowest in it. Open shells are unrestricted, and so is a singlet saddle, pair's complex or molecule with a partly filled d shell, where ωB97X-D3(BJ) finds that lower. Those states were tested for stability only in that functional, from which the others start. The d⁰ molecules of Cr, Ru and Os were tested too, unless a doubt says otherwise, but are taken as open shells only where all four functionals prefer that by 8 kJ/mol or more, since exact exchange favours it. Other singlet molecules are restricted and untested. r²SCAN has no exact exchange, and usually puts barriers too low. Spin–orbit coupling is left out, but for the levels of free O, OH and halogen atoms, which are from separate first-order PBE0 runs in our DFT code.", "CCSD(T)": "On restricted Hartree–Fock orbitals with a frozen core, in def2-TZVPP, plus MP2's change on going to def2-QZVPP. It isn't extrapolated to a complete basis. Transition metals' outer s and p shells, and the d shells of Ga to Br and In to I, are correlated in these valence bases with no counterpoise correction, which overbinds their saddles and complexes (by up to 26 kJ/mol, or 39%, in a few tests in MP2).", "thermal_terms": "Ideal gases at 1 bar, of rigid rotors with unscaled harmonic vibrations, each in one conformer. The entropy of modes under about 100 cm⁻¹ is damped by Grimme's formula. All the methods share these terms.", "rates": "Transition-state theory from the free reactants over each saddle, with Eckart's tunnelling. That is in series with their meeting, as hard spheres 5 Å across, and with the products' parting, by detailed balance with such a meeting (or for a single product, with its falling apart at kT/h). They're forward rates, in the limit of high pressure, with any complex in a steady state. An error of 10 kJ/mol changes one eightfold at 300 °C. The shared entropies' error can be tenfold too, and isn't in the spread."}, "known_errors": ["Against measurements on small molecules, ωB97M-V missed three of our five marks. Its reaction enthalpies are off by 7 kJ/mol on average (8%) in 27 cases with no transition metal, which passed, and by 20 (24%) in 14 with one, which missed. Its 16 rates of abstraction are off threefold on average, which passed. Its 12 other rates are off twentyfold, and their changes between like cases by 106%, which missed. The worst are its only two of transition metals: Ti(NMe2)4 with NH3 is ten million times too slow, for no known reason, and Fe(CO)4 with H2, which changes spin, 20,000 times too fast. Its 20 activation energies are off by 7 kJ/mol (42%), which missed. In that order CCSD(T), which lacks that Ti case, is off by 6%, 16%, elevenfold, eightfold and 21%. Four more cases have no calculated rate. Nearly all the rates are of silanes and germanes, and none is of Mo, W, Ru, Rh or Ir, nor of an exchange between centres, a silylation, an addition to an oxo or a transfer of O.", "In 47 random cases with a rate, most of them small, a separate search from other random starts gave one over ten times higher in 1 (2%), by 300,000 times, and over ten times lower in 2.", "DFT refines only the potential's lowest saddle for a stage, unless that fails. "], "molecules": {"MoOF4": {"spin": "singlet", "reacting_bonds": ["Mo–F 1.84 Å, order 0.90"], "charges_e": ["Mo +1.13"], "dipole_D": 0.24, "symmetry_number": 4}, "SiH(CH3)3": {"spin": "singlet", "reacting_bonds": ["Si–H 1.49 Å, order 0.94"], "charges_e": ["Si +0.36"], "dipole_D": 0.64, "symmetry_number": 3}, "MoH(O)F3": {"spin": "singlet", "reacting_bonds": ["Mo–H 1.68 Å, order 0.92"], "charges_e": ["Mo +1.02"], "dipole_D": 0.42, "symmetry_number": 1}, "SiF(CH3)3": {"spin": "singlet", "reacting_bonds": ["Si–F 1.62 Å, order 1.07"], "charges_e": ["Si +0.45"], "dipole_D": 1.9, "symmetry_number": 3}}, "reaction_enthalpy_at_298_K_kJ_mol": {"ωB97M-V": -48.1, "PW6B95-D3(BJ)": -42.6, "PBE0-D3(BJ)": -38.3, "r²SCAN-D4": -26.5, "CCSD(T)": -46.9, "range": "21.6 kJ/mol, 53% of their mean size", "signs": "agree"}, "of_which_zero_point_kJ_mol": -0.7, "reaction_entropy_at_298_K_J_mol_K": 16.1, "ωB97M-V_reaction_free_energy_at_1_bar_kJ_mol": {"100 °C": -54.2, "200 °C": -55.9, "300 °C": -57.7, "400 °C": -59.5}, "paths": [{"whole_spin": "singlet", "tries": 128, "path": "The lowest found. A lower one may exist.", "stages": [{"saddle_between": "the reactants' complex and the products' complex, by descents on the potential, whose saddle is like this one", "imaginary_mode_cm-1": "184i", "enthalpy_over_the_free_reactants_at_298_K_kJ_mol": {"ωB97M-V": 54.6, "PW6B95-D3(BJ)": 50.6, "PBE0-D3(BJ)": 56.3, "r²SCAN-D4": 56.6, "range": "6.0 kJ/mol, 11% of their mean size", "signs": "agree"}, "of_which_zero_point_kJ_mol": 4.6, "entropy_at_298_K_J_mol_K": -172.2, "parting": ["Mo–F 2.07 Å, order 0.41", "Si–H 1.70 Å, order 0.36"], "forming": ["Mo–H 1.81 Å, order 0.55", "Si–F 2.04 Å, order 0.37"], "other_bonds_between_the_two": ["Mo–Si 3.05 Å, order 0.21"], "charge_on_the_first_reactants_atoms_e": -0.11, "structure_Å": "Mo 0.00 0.00 0.00; F 0.16 -1.83 0.12; F 1.78 0.33 -0.31; F -0.62 1.64 -0.57; F -0.29 -0.46 -1.99; O -0.30 0.25 1.60; C -2.56 0.52 -3.02; H -3.58 0.47 -3.41; H -1.84 0.50 -3.85; H -2.44 1.48 -2.49; Si -2.28 -0.88 -1.82; H -1.73 -0.44 -0.27; C -1.85 -2.59 -2.41; H -1.39 -3.15 -1.58; H -2.76 -3.12 -2.71; H -1.13 -2.56 -3.24; C -3.89 -1.06 -0.86; H -3.81 -1.82 -0.07; H -4.21 -0.11 -0.40; H -4.69 -1.38 -1.56"}], "lowest_complexes_found": [{"what": "the products' complex", "enthalpy_over_the_free_reactants_at_298_K_kJ_mol": {"ωB97M-V": -87.7, "PW6B95-D3(BJ)": -81.6, "PBE0-D3(BJ)": -72.1, "r²SCAN-D4": -65.1, "range": "22.6 kJ/mol, 29% of their mean size", "signs": "agree"}, "entropy_at_298_K_J_mol_K": -140.2, "parting": ["Mo–F 2.47 Å, order 0.15", "Si–H 3.72 Å, order 0.00"], "forming": ["Mo–H 1.69 Å, order 0.92", "Si–F 1.66 Å, order 0.85"], "charge_on_the_first_reactants_atoms_e": -0.18}, {"what": "the reactants' complex", "enthalpy_over_the_free_reactants_at_298_K_kJ_mol": {"ωB97M-V": -31.3, "PW6B95-D3(BJ)": -33.7, "PBE0-D3(BJ)": -31.4, "r²SCAN-D4": -32.4, "range": "2.4 kJ/mol, 7% of their mean size", "signs": "agree"}, "entropy_at_298_K_J_mol_K": -145.8, "parting": ["Mo–F 1.85 Å, order 0.86", "Si–H 1.51 Å, order 0.72"], "forming": ["Mo–H 2.21 Å, order 0.20", "Si–F 3.17 Å, order 0.00"], "other_bonds_between_the_two": ["Mo–Si 3.49 Å, order 0.14"], "charge_on_the_first_reactants_atoms_e": -0.09}]}], "rates": {"°C": [100, 200, 300, 400], "log10_rate_constant_cm3_per_molecule_and_s": {"ωB97M-V": [-23.1, -21.4, -20.2, -19.4], "PW6B95-D3(BJ)": [-22.6, -20.9, -19.8, -19.1], "PBE0-D3(BJ)": [-23.3, -21.6, -20.4, -19.5], "r²SCAN-D4": [-23.4, -21.6, -20.4, -19.5], "range": [0.8, 0.7, 0.6, 0.4]}, "ωB97M-V_log10_chance_per_collision": [-13.6, -11.9, -10.8, -10.0], "ωB97M-V_limited_at_300_°C_by": "a saddle", "ωB97M-V_tunnelling_factor_at_the_highest_saddle": [1.0, 1.0, 1.0, 1.0]}, "doubts": ["Some of these results are doubtful; see the notes after them."], "notes_on_the_results": {"doubts": ["On the potential the singlet saddle's descent towards the reactants stops in a strained form, about 19 kJ/mol over them. The way between the two wasn't sought, so the barrier may be higher."]}, "run_times": ["search over shapes, conformers and spins, with the learned potential OrbMol-v2, 4 runs (6 to 14 atoms): 17 to 22 s each on 4 vCPUs (AMD EPYC, Intel Xeon).", "ωB97X-D3(BJ) relaxations and vibrations, and single points in four functionals, in PySCF, 3 runs (6 to 14 atoms): 120 to 220 s each on 8 vCPUs (AMD EPYC, Intel Xeon).", "ωB97X-D3(BJ) relaxations and vibrations, and single points in four functionals, in PySCF (14 atoms): 213 s on 4 vCPUs (AMD EPYC).", "search for a reaction's path, with the learned potential OrbMol-v2, 2 runs (20 atoms): 609 to 821 s each on 16 vCPUs (AMD EPYC).", "ωB97X-D3(BJ) saddle search and vibrations, and single points in four functionals, in PySCF (20 atoms): 1,731 s on 16 vCPUs (AMD EPYC).", "ωB97X-D3(BJ) relaxation of a complex, its vibrations, and single points in four functionals, in PySCF, 2 runs (20 atoms): 1,422 to 1,661 s each on 16 vCPUs (AMD EPYC).", "CCSD(T) in a triple-zeta basis, and MP2 in that and a quadruple-zeta one, in PySCF, 4 runs (6 to 14 atoms): 300 to 721 s each on 8 vCPUs (AMD EPYC, Intel Xeon)."]}